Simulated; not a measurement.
{"formula": "Ta2Pd3Pt2", "space_group": "C2/m", "property": "Bader charges", "method": {"name": "r²SCAN, with Bader's analysis of the density", "program": "our DFT code", "known_error": "In our tests on over 100 crystals, our DFT code's and VASP's mean charges of an element differed by 0.01 e in the median, and by about 0.3 e at most, in perchlorates, where our DFT code's match a calculation with all the electrons."}, "notes": ["A Bader charge is not an oxidation state: in a salt it's usually smaller, and in an alloy it also counts how the atoms share the space.", "Our own script averages the atoms' charges, and gives any maximum of the density on a bond between two like atoms of a non-metal or metalloid to those atoms.", "Electrons between the atoms, as in an electride, count as an atom's unless the density has a maximum there.", "The values leave out spin–orbit coupling."], "structure": {"cell": {"a": 9.001, "b": 3.806, "c": 6.378, "beta": 96.78}, "sites": [["Ta", "4i", 0.419, 0, 0.2771], ["Pd", "2a", 0, 0, 0], ["Pd", "4i", 0.288, 0, 0.8626], ["Pt", "4i", 0.1368, 0, 0.4283]], "relaxed_in": "r²SCAN", "starting_structure": "a guess, made by putting other elements into another crystal's structure, and relaxing or resizing it with learned potentials"}, "values": {"mean_charges_e": {"Ta": 1.67, "Pd": -0.48, "Pt": -0.95}, "mean_basin_volumes_Å3": {"Ta": 12.6, "Pd": 15.6, "Pt": 18.3}}, "ground_state": {"method": "r²SCAN", "program": "our DFT code", "energy_above_hull_meV_per_atom": 9, "magnetic_order": "none"}, "run_times": {"this_property": ["Our DFT code, r²SCAN single point with Bader charges (7 atoms, 810 k-points): 39 s on 4 vCPUs (AMD EPYC)."]}}